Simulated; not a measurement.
{"material": "P-3m1 GeSb₄Te₇(0001) on R-3m KPrO₂(0001)", "family": "junctions of semiconductors and insulators", "design": {"substrate": "KPrO2", "film": "GeSb4Te7", "fit": 1}, "method": "Our DFT code. r²SCAN+rVV10 with PAW at 480 eV and a dipole correction, on two stoichiometric slabs that meet at one interface, in vacuum. A metal's slab is about 12 Å thick, and another's about 18 to 22 Å, or less in the densest crystals. The learned potential PET-MAD, with D3, thins the strained film, relaxes each slab's far face, and searches the placings of a few stored endings. It moves a magnetic metal, and some other magnets, only as a whole, and those thin as a usual metal does. For up to three pairs of endings, DFT then relaxes up to 6 Å on each side of the interface, with the rest of the film rigid, and the same atoms of each slab alone. The values are those of the pair with the highest work of separation less the cost of its two cuts, which is the potential's less what the bare slabs gain in DFT. Band edges are the unstrained bulk crystals' in HSE06, plus spin–orbit shifts from r²SCAN in VASP where an element is as heavy as Cu (in a magnet, only with Se, Br, Te or I). They are lined up by the atoms' potentials in each slab's middle, and followed to the interface along any field there. Where a metal's carriers enter r²SCAN's own bands, they are read just behind the relaxed atoms. The crystals were relaxed once beforehand in VASP's r²SCAN+rVV10, and PET-MAD ranked their faces.", "check_against_measurements": {"summary": "The valence offsets were compared with published measurements on 103 pairs, whatever face was measured, and the conduction offsets on 40, many of them derived from measured gaps. They were 0.91 and 0.93 eV off (root mean square). Half of the valence offsets were within 0.38 eV, but 19 missed by over 1 eV, and the worst by 3.9 eV. Sorted afterwards, those with a face that is said to be made neutral by a partly filled plane, or with a warning of a field, did no better than predicting no change, and those with a gap of over 6 eV were about 1.2 eV off. The work and the dipole are unchecked. About a fifth of the library was added after this comparison: most of its magnets, ordered alloys and semimetals, every crystal of over 24 atoms, and those with Pr, Nd or a noble gas.", "properties": {"valence offset": {"bar": "missed, with a mean error in a change of 0.92 eV, against a bar of 0.35 and 1.76 for predicting no change", "least_change_taken_as_resolved": "0.95 eV"}, "conduction offset": {"bar": "missed, with a mean error in a change of 0.70 eV, against a bar of 0.35 and 1.42 for predicting no change", "least_change_taken_as_resolved": "0.95 eV"}}}, "no_result": "The band edges of bulk GeSb₄Te₇ couldn't be calculated, so no DFT was run on the interface. The electrons did not reach self-consistency.", "run_times": ["structure search with the learned potential PET-MAD and D3 (84 atoms): 132 s on 16 vCPUs (AMD EPYC).", "r²SCAN+rVV10 potentials and edges of a bulk crystal in our DFT code, 2 runs (4 to 12 atoms): 7 to 17 s each on 16 vCPUs (AMD EPYC).", "HSE06 band edges of a bulk crystal in our DFT code (4 atoms): 38 s on 16 vCPUs (AMD EPYC).", "HSE06 band edges of a bulk crystal in our DFT code (12 atoms): 36 s on 16 vCPUs (AMD EPYC)."]}